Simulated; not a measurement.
{"series": "Paramagnetic pairs with Al on a site of Ge in rutile GeO₂, at the charge -1", "what_changes": "its partner (a small v is a vacancy)", "about": "These values are gathered from the members' own records, and the series may have further members that aren't given here. A pair of members is compared in the methods that have both. The methods disagree on it if two put it in opposite orders, each by more than any stated margin, and it's otherwise too close to tell if one is within that margin. Signs are counted likewise. A percentage is null where the mean size is within the margin. Agreement between methods doesn't show that they're right.", "quantities": [{"quantity": "the principal hyperfine coupling of ⁷³Ge, for the shell and along the axis where it's largest in HSE06, in MHz", "methods_and_checks": ["These are calculated by DFT in VASP, in HSE06, a dielectric-dependent PBE0, r²SCAN and PBEsol, all at HSE06's static structure, with no spin–orbit coupling. Even in the hybrids, a small isotropic part can be off by tens of per cent or more for that reason, as each record's tests on radicals show. Each cell has one k-point. For the same spin density a coupling goes as 1/S. Against measured couplings, HSE06's median error in size was 7% for nuclei other than transition-metal guests' own, which passed our check, and 39% for those, which missed it: d³ and d⁵ ions were too small, and the d⁷ and d⁸ ions of Co, Ni and Cu too large."], "members": [{"member": "Al_Ge, S = 1/2", "HSE06": 8.73, "DD-PBE0": 8.6, "r²SCAN": 9.29, "PBEsol": 8.21}, {"member": "Ga_Ge, S = 1/2", "HSE06": 9.09, "DD-PBE0": 8.96, "r²SCAN": 9.39, "PBEsol": 8.07}], "agreement": {"margin": 1.0, "all methods": {"on_each_member's_sign": {"agree": 2, "disagree": 0}, "on_each_pair's_order": {"agree": 0, "disagree": 0, "too_close_to_tell": 1}}, "DD-PBE0 against HSE06": {"on_each_member's_sign": {"agree": 2, "disagree": 0}, "on_each_pair's_order": {"agree": 0, "disagree": 0, "too_close_to_tell": 1}, "mean_difference": -0.13, "mean_absolute_difference_as_percent_of_the_mean_size": 1.5, "mean_absolute_difference_in_changes_between_members_as_percent_of_their_mean_size": null}, "r²SCAN against HSE06": {"on_each_member's_sign": {"agree": 2, "disagree": 0}, "on_each_pair's_order": {"agree": 0, "disagree": 0, "too_close_to_tell": 1}, "mean_difference": 0.43, "mean_absolute_difference_as_percent_of_the_mean_size": 4.8, "mean_absolute_difference_in_changes_between_members_as_percent_of_their_mean_size": null}, "PBEsol against HSE06": {"on_each_member's_sign": {"agree": 2, "disagree": 0}, "on_each_pair's_order": {"agree": 0, "disagree": 0, "too_close_to_tell": 1}, "mean_difference": -0.77, "mean_absolute_difference_as_percent_of_the_mean_size": 8.6, "mean_absolute_difference_in_changes_between_members_as_percent_of_their_mean_size": null}}}, {"quantity": "the principal hyperfine coupling of ¹⁷O, for the shell and along the axis where it's largest in HSE06, in MHz", "methods_and_checks": ["These are calculated by DFT in VASP, in HSE06, a dielectric-dependent PBE0, r²SCAN and PBEsol, all at HSE06's static structure, with no spin–orbit coupling. Even in the hybrids, a small isotropic part can be off by tens of per cent or more for that reason, as each record's tests on radicals show. Each cell has one k-point. For the same spin density a coupling goes as 1/S. Against measured couplings, HSE06's median error in size was 7% for nuclei other than transition-metal guests' own, which passed our check, and 39% for those, which missed it: d³ and d⁵ ions were too small, and the d⁷ and d⁸ ions of Co, Ni and Cu too large."], "members": [{"member": "Al_Ge, S = 1/2", "HSE06": -302.0, "DD-PBE0": -303.0, "r²SCAN": -247.0, "PBEsol": -139.0}, {"member": "Ga_Ge, S = 1/2", "HSE06": -305.0, "DD-PBE0": -305.0, "r²SCAN": -249.0, "PBEsol": -139.0}], "agreement": {"margin": 1.0, "all methods": {"on_each_member's_sign": {"agree": 2, "disagree": 0}, "on_each_pair's_order": {"agree": 0, "disagree": 0, "too_close_to_tell": 1}}, "DD-PBE0 against HSE06": {"on_each_member's_sign": {"agree": 2, "disagree": 0}, "on_each_pair's_order": {"agree": 1, "disagree": 0}, "mean_difference": -0.5, "mean_absolute_difference_as_percent_of_the_mean_size": 0.2, "mean_absolute_difference_in_changes_between_members_as_percent_of_their_mean_size": 33.3}, "r²SCAN against HSE06": {"on_each_member's_sign": {"agree": 2, "disagree": 0}, "on_each_pair's_order": {"agree": 1, "disagree": 0}, "mean_difference": 55.5, "mean_absolute_difference_as_percent_of_the_mean_size": 18.3, "mean_absolute_difference_in_changes_between_members_as_percent_of_their_mean_size": 33.3}, "PBEsol against HSE06": {"on_each_member's_sign": {"agree": 2, "disagree": 0}, "on_each_pair's_order": {"agree": 0, "disagree": 0, "too_close_to_tell": 1}, "mean_difference": 164.0, "mean_absolute_difference_as_percent_of_the_mean_size": 54.2, "mean_absolute_difference_in_changes_between_members_as_percent_of_their_mean_size": 100.0}}}]}